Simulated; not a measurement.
{"film": "amorphous In–Ga–Zn oxide (In:Ga:Zn = 1:3:2)", "defect": "two H in an oxygen vacancy", "series": "Pairs of H in oxygen vacancies in amorphous In–Ga–Zn oxide (In:Ga:Zn = 1:3:2), from site to site", "method": "Plane-wave PAW DFT in our DFT code, at the one k-point (¼, ¼, ¼) and at the film's own fixed lattice. r²SCAN found the structures, with the middle of a smooth cutoff at 330 eV in the searches and then at 540 eV. HSE06, DD-PBE0 and HISS are single points at those structures, at 510 eV. DD-PBE0 has 1/ε∞ = 0.294 of exact exchange, by the film's calculated ε∞, and HISS is a double range-separated hybrid. An even number of electrons was relaxed without spin, and then tested for a lower magnetic state in r²SCAN, but in the hybrids only at saddles with a narrow gap. \"HSE06, relaxed\" is no single point, but has each structure converged again in HSE06. At each charge DFT relaxed starting structures about the site, and for a full shell that stayed there a learned potential proposed more. The lowest form at the site was taken, which needn't be the lowest in the cell. Where hops were searched, it then settled, step by step, into any lower minimum that it reaches with its electrons kept, either over less than 0.2 eV or, if that minimum is no hop away, by a way no higher than its lowest hop. Values are for the settled form unless they say otherwise. At charge 0 only forms with both H on metals were searched, and others may lie lower. At +2, which was searched less widely, the pair is H₂, or one H on metal with a hydroxyl near it. A hop moves an O or H by over 1.5 Å to another site, or changes what an H is bonded to. It keeps any trapped electrons at every minimum and saddle on its way, and in r²SCAN has a barrier back of at least 0.15 eV. Its barrier is r²SCAN's highest saddle over the start, with no zero-point energy or correction for images. Where it has several, those within 0.1 eV of that one were tested too, and some lower ones, as where its prefactor is large. Its rate adds the waiting time over any of them that lengthens the wait by a quarter or more in some method. An untested one may still be the slowest. A rate is along that one way, and counts no time in any minimum but the start. A hop's end may fall further. A single hop may be undone, so these aren't the activation energies of diffusion. Climbing-image nudged elastic bands (NEBs) ran towards the likeliest neighbouring minima. A saddle was sought at each hump, and any that converged was relaxed down both sides, until saddles, or NEBs with no hump, joined the two ends, or a few rounds had run. The lowest hops found are given, with each sort of end in turn. Rates are from harmonic transition-state theory with quantum modes and no thermal expansion, times Skodje and Truhlar's tunnelling factor for a parabolic barrier. A prefactor is one saddle's rate divided by exp(−barrier/kT), so it includes the zero-point energy, which the barrier leaves out. Every method's rate has r²SCAN's prefactor, in which any other mode within 15 cm⁻¹ of zero counts as 15. The modes are the whole cell's, at the lower cutoff. Structures and charges are r²SCAN's. In, Ga and Zn count as bonded to O within 2.65, 2.35 and 2.5 Å, and to H within 2.45, 2.2 and 2.25. A bond to O is broken or made if it passes that by 0.15 Å on both sides. Coordinates are in Å from the O, the vacant site, the H or the middle of two H.", "film's_making": "The film is modelled by 8 cubic, periodic and stoichiometric cells of 168 atoms, with no surface and no hydrogen of their own. A learned potential cooled each from a melt, at 10 K/ps from 1,900 to 700 K, at no pressure. r²SCAN relaxed the cells to zero pressure, though a cube keeps a shear stress of about 1 GPa, and aged them: it put a vacancy (neutral, and +2) or a proton at each O, or a hydride beside each metal atom, relaxed, undid that and relaxed again, and kept any form that was over 0.04 eV lower with no O–O or metal–metal bond. A wider search can still find lower ones. A sputtered or ALD film isn't made so, and its structure may differ.", "known_errors": "At 34 sites r²SCAN's search was repeated with twice the effort and another seed. Of their 50 lowest barriers, 37 stayed within 0.05 eV. The rest moved by a median of 24%, and three several-fold, mostly as the defect began in another form. At the full cutoff and with opposite finite differences, 12 hops' r²SCAN prefactors moved by 0.08 of a decade (root mean square; 20%), but the harmonic approximation itself wasn't tested. Converged again in cells eight times as large, in r²SCAN at the lower cutoff, 61 barriers moved by 0.10 eV (root mean square; 12% of their mean), and most where the defect rearranges the film widely. Nine more had saddles whose filled level lay over r²SCAN's conduction edge or within 0.3 eV of it, and at least four of those ionised. Even with their electrons kept at the defect, the nine fell by 25% on average (17% in HSE06 at those structures), and two by over 75%. At the same structures, 31 r²SCAN barriers differed in VASP by 0.05 eV (root mean square; 6%). Against the RPA at the same structures, 36 barriers of defects with H were on average 12% lower in r²SCAN, and 7 to 8% in HSE06 and DD-PBE0, while HISS's scattered by 12%. For 24 of bare vacancies, the root mean square difference was 5% in HSE06 and DD-PBE0, 10% in r²SCAN and 14% in HISS.", "lab_check": "We found no measured barrier or rate that is known to be this defect's, so these values are unchecked. Models of films' anneals and transistors' drift that were built on like calculations have missed their tests against measurements.", "cell": {"atoms": "In12 Ga36 Zn24 O96", "side_Å": 12.82, "film's_density_g/cm³": 5.48}, "site": "cell 1, site 145 (Ga2Zn), an O that was chosen at random, apart from its cell's others", "charges": [{"charge": "0", "start": {"vacant_O_site_in_the_perfect_film": {"its_metals_(and_how_many_O_each_has)": "Ga at 1.82 Å (4 O), Ga at 1.88 Å (4 O), Zn at 1.94 Å (4 O)", "Bader_charge_e": -1.31, "electron's_potential_energy_over_the_mean_at_O_eV": -0.2}, "hydrogen_is": "two H on metals", "hydrogen": [{"nearest_O_Å": 2.441, "its_metals": "Ga at 1.58 Å (3 O)", "other_H_Å": 2.351, "Bader_charge_e": -0.45}, {"nearest_O_Å": 2.724, "its_metals": "Ga at 1.64 Å (3 O), Zn at 1.71 Å (3 O)", "other_H_Å": 2.351, "Bader_charge_e": -0.45}]}, "search": "31 relaxations at neighbouring places, 17 NEBs and 25 saddles", "ionising": "It can give electrons to the conduction band, as it becomes one H on metal and a hydroxyl. In r²SCAN the lowest such way found has its top 1.09 eV over the start. That is only an upper bound, and has no rate, since the band lies well over its true edge at this k-point.", "hops": [{"hop": "H moves among the metals", "saddles_on_the_way": 1, "H_moves_Å": [2.59, 1.03], "film's_change": {"furthest_move": "In by 1.03 Å", "move_over_0.5_Å": "1 In, 9 O, 2 Ga and 1 Zn", "bonds_broken": "2 In–O and 2 Zn–O", "bonds_made": "2 In–O and 2 Ga–O"}, "saddle": {"its_unstable_mode_moves_most": "H", "hydrogen": [{"nearest_O_Å": 2.343, "its_metals": "Ga at 1.63 Å (3 O), In at 2.26 Å (6 O)", "other_H_Å": 2.336, "Bader_charge_e": -0.49}, {"nearest_O_Å": 2.471, "its_metals": "Zn at 1.62 Å (3 O), Ga at 1.76 Å (3 O)", "other_H_Å": 2.336, "Bader_charge_e": -0.46}], "atoms_within_3.5_Å_of_the_moving_H_xyz": "H 0.00 0.00 0.00; Ga 0.72 -1.22 0.82; In 1.49 1.69 0.22; H -0.75 -2.14 0.56; O -0.41 2.17 -0.77; O 2.28 -0.17 0.74; Ga -2.01 1.69 -0.01; O -2.60 0.07 0.80; Zn -1.79 -1.94 -0.67; O 0.14 -0.96 2.63; Ga -1.75 -0.51 2.37; O 2.22 1.31 -1.72; O -1.84 -1.23 -2.46; O 1.66 -2.87 0.93; O 1.01 2.65 1.97", "imaginary_wavenumber_cm⁻¹": 142}, "end": {"hydrogen_is": "two H on metals", "hydrogen": [{"nearest_O_Å": 2.527, "its_metals": "Ga at 1.55 Å (3 O)", "other_H_Å": 2.487, "Bader_charge_e": -0.38}, {"nearest_O_Å": 2.321, "its_metals": "Zn at 1.60 Å (3 O), Ga at 1.75 Å (3 O)", "other_H_Å": 2.487, "Bader_charge_e": -0.46}]}, "end_over_the_start_eV": {"r²SCAN": 0.33, "HSE06": 0.28, "DD-PBE0": 0.26, "HISS": 0.18, "HSE06, relaxed": 0.29}, "barrier_eV": {"r²SCAN": 0.8, "HSE06": 0.77, "DD-PBE0": 0.77, "HISS": 0.8, "HSE06, relaxed": 0.77}, "barrier's_range_across_methods": {"eV": 0.03, "percent_of_their_mean": 4}, "zero-point_change_eV": -0.01, "rates": {"100 °C": {"prefactor_THz": 15.0, "log10_of_the_rate_per_second": {"r²SCAN": 2.4, "HSE06": 2.8, "DD-PBE0": 2.8, "HISS": 2.3, "HSE06, relaxed": 2.7}, "range_in_decades": 0.4, "H's_rate_over_D's": 1.1}, "250 °C": {"prefactor_THz": 15.0, "log10_of_the_rate_per_second": {"r²SCAN": 5.5, "HSE06": 5.8, "DD-PBE0": 5.8, "HISS": 5.5, "HSE06, relaxed": 5.7}, "range_in_decades": 0.3, "H's_rate_over_D's": 1.1}, "400 °C": {"prefactor_THz": 15.0, "log10_of_the_rate_per_second": {"r²SCAN": 7.2, "HSE06": 7.4, "DD-PBE0": 7.4, "HISS": 7.2, "HSE06, relaxed": 7.4}, "range_in_decades": 0.2, "H's_rate_over_D's": 1.1}}}, {"hop": "H moves among the metals", "saddles_on_the_way": 1, "H_moves_Å": [2.01, 0.53], "film's_change": {"furthest_move": "O by 1.48 Å", "move_over_0.5_Å": "5 O, 3 Zn and 1 Ga", "bonds_broken": "2 In–O, 2 Ga–O and 3 Zn–O", "bonds_made": "1 In–O, 5 Ga–O and 2 Zn–O"}, "saddle": {"its_unstable_mode_moves_most": "H", "hydrogen": [{"nearest_O_Å": 2.333, "its_metals": "In at 1.82 Å (6 O), Ga at 2.17 Å (4 O)", "other_H_Å": 2.803, "Bader_charge_e": -0.44}, {"nearest_O_Å": 2.621, "its_metals": "Ga at 1.58 Å (3 O), Zn at 1.80 Å (4 O)", "other_H_Å": 2.803, "Bader_charge_e": -0.43}], "atoms_within_3.5_Å_of_the_moving_H_xyz": "H 0.00 0.00 0.00; In 1.19 0.93 -1.01; Ga -1.54 -1.25 0.88; O 0.29 -1.92 1.29; Ga 0.93 -2.29 -0.44; O 0.47 2.38 0.74; O -2.27 -0.95 -0.78; O 2.20 -1.03 -0.94; O -0.57 1.32 -2.26; Ga -2.13 0.79 -1.42; H -0.18 -2.32 -1.56; O -1.93 -0.12 2.22; O -2.34 1.98 -0.02; Zn 1.75 1.59 2.11", "imaginary_wavenumber_cm⁻¹": 59}, "end": {"hydrogen_is": "two H on metals", "hydrogen": [{"nearest_O_Å": 2.579, "its_metals": "Zn at 1.67 Å (3 O), In at 1.81 Å (5 O)", "other_H_Å": 3.982, "Bader_charge_e": -0.4}, {"nearest_O_Å": 2.582, "its_metals": "Ga at 1.57 Å (3 O), Zn at 1.81 Å (4 O)", "other_H_Å": 3.982, "Bader_charge_e": -0.42}]}, "end_over_the_start_eV": {"r²SCAN": 0.11, "HSE06": -0.03, "DD-PBE0": -0.07, "HISS": -0.14, "HSE06, relaxed": -0.02}, "barrier_eV": {"r²SCAN": 0.82, "HSE06": 0.85, "DD-PBE0": 0.91, "HISS": 1.12}, "barrier's_range_across_methods": {"eV": 0.31, "percent_of_their_mean": 33}, "zero-point_change_eV": -0.1, "rates": {"100 °C": {"prefactor_THz": 300.0, "log10_of_the_rate_per_second": {"r²SCAN": 3.4, "HSE06": 3.0, "DD-PBE0": 2.1, "HISS": -0.7}, "range_in_decades": 4.1, "H's_rate_over_D's": 1.2}, "250 °C": {"prefactor_THz": 190.0, "log10_of_the_rate_per_second": {"r²SCAN": 6.4, "HSE06": 6.1, "DD-PBE0": 5.5, "HISS": 3.4}, "range_in_decades": 2.9, "H's_rate_over_D's": 1.1}, "400 °C": {"prefactor_THz": 150.0, "log10_of_the_rate_per_second": {"r²SCAN": 8.0, "HSE06": 7.8, "DD-PBE0": 7.3, "HISS": 5.8}, "range_in_decades": 2.3, "H's_rate_over_D's": 1.1}}, "notes": ["At the saddle, a run in relaxed HSE06 failed."]}, {"hop": "from two H on metals to H₂", "saddles_on_the_way": 1, "H_moves_Å": [3.75, 2.46], "film's_change": {"furthest_move": "O by 0.63 Å", "move_over_0.5_Å": "1 O", "bonds_made": "1 Zn–O"}, "saddle": {"its_unstable_mode_moves_most": "H", "hydrogen": [{"nearest_O_Å": 2.501, "its_metals": "Ga at 1.74 Å (3 O), Ga at 1.95 Å (3 O), Zn at 2.21 Å (3 O)", "other_H_Å": 1.174, "Bader_charge_e": -0.23}, {"nearest_O_Å": 2.55, "its_metals": "Zn at 1.60 Å (3 O)", "other_H_Å": 1.174, "Bader_charge_e": -0.32}], "atoms_within_3.5_Å_of_the_moving_H_xyz": "H 0.00 0.00 0.00; H 0.01 -0.25 -1.15; Ga 1.41 -0.24 0.99; Ga -1.13 0.45 1.52; Zn -1.36 -1.04 -1.40; O -2.25 1.08 0.17; O 2.68 0.79 0.23; O -1.66 -1.29 1.99; O 2.11 -1.92 0.57; O 1.17 -0.15 2.81; Ga -1.61 2.69 -0.56; O 0.10 2.98 -1.16; O -0.75 -3.03 -1.23; In 2.06 2.71 -0.20", "imaginary_wavenumber_cm⁻¹": 848}, "end": {"hydrogen_is": "H₂", "hydrogen": [{"nearest_O_Å": 2.486, "other_H_Å": 0.748, "Bader_charge_e": -0.03}, {"nearest_O_Å": 2.519, "other_H_Å": 0.748, "Bader_charge_e": 0.02}], "trapped_electrons": {"of_the_highest_filled_level": "Ga with 3 O has 19% (and gains 0.70 e), Ga with 3 O has 12% (and gains 0.47 e)", "closest_of_those_metals": "Ga–Ga at 2.50 Å, against 3.04 in the perfect film"}}, "end_over_the_start_eV": {"r²SCAN": 0.08, "HSE06": 0.04, "DD-PBE0": 0.07, "HISS": 0.14, "HSE06, relaxed": 0.05}, "barrier_eV": {"r²SCAN": 1.43, "HSE06": 1.44, "DD-PBE0": 1.46, "HISS": 1.51, "HSE06, relaxed": 1.44}, "barrier's_range_across_methods": {"eV": 0.08, "percent_of_their_mean": 5}, "zero-point_change_eV": -0.05, "rates": {"100 °C": {"prefactor_THz": 18.0, "log10_of_the_rate_per_second": {"r²SCAN": -6.0, "HSE06": -6.2, "DD-PBE0": -6.5, "HISS": -7.1, "HSE06, relaxed": -6.2}, "range_in_decades": 1.1, "H's_rate_over_D's": 2.7}, "250 °C": {"prefactor_THz": 11.0, "log10_of_the_rate_per_second": {"r²SCAN": -0.7, "HSE06": -0.8, "DD-PBE0": -1.1, "HISS": -1.5, "HSE06, relaxed": -0.9}, "range_in_decades": 0.8, "H's_rate_over_D's": 2.0}, "400 °C": {"prefactor_THz": 8.3, "log10_of_the_rate_per_second": {"r²SCAN": 2.2, "HSE06": 2.1, "DD-PBE0": 2.0, "HISS": 1.6, "HSE06, relaxed": 2.1}, "range_in_decades": 0.6, "H's_rate_over_D's": 1.7}}}]}], "note_on_the_runs": "A run of rough relaxations has up to four, with the time of all and the steps of the longest.", "run_times": ["rough r²SCAN relaxations of a search, in our DFT code, 8 runs (169 atoms): 26 to 38 s each on one H200.", "rough r²SCAN bands, with their saddles and descents, in our DFT code, 17 runs (169 atoms): 21 to 124 s each on one H200.", "r²SCAN saddle search and single point, in our DFT code, 4 runs (169 atoms): 15 to 25 s each on one H200.", "single points in HSE06, DD-PBE0, HISS, with the search for lower states, in our DFT code, 6 runs (169 atoms): 38 to 72 s each on one H200.", "HSE06 saddle search and single point, in our DFT code, 2 runs (169 atoms): 27 to 30 s each on one H200.", "r²SCAN relaxation and single point, in our DFT code, 3 runs (169 atoms): 13 to 17 s each on one H200.", "HSE06 relaxation and single point, in our DFT code, 3 runs (169 atoms): 22 to 30 s each on one H200.", "the whole cell's rough r²SCAN force constants, by finite differences, in our DFT code, 4 runs (169 atoms): 167 to 206 s each on one H200."]}